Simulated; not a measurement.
{"material": "I4/mmm WSi₂(110) on R-3c Ga₂O₃(0001)", "family": "metals on semiconductors and insulators", "design": {"substrate": "Ga2O3 R-3c", "film": "WSi2", "fit": 1}, "method": "One abrupt interface between two stoichiometric slabs in vacuum, at 0 K, with the film strained to the substrate. Indices are on the axes of each space group's standard setting. Each crystal was relaxed beforehand in r²SCAN+rVV10 in VASP. The learned potential PET-MAD ranked its faces and endings, and with D3 chose the arrangement, and but for magnetic metals and some other magnets set the film's thinning and inner displacements and each slab's far face, which DFT holds as they are. r²SCAN+rVV10 in our DFT code (PAW, 480 eV, dipole correction) relaxed up to 6 Å on each side of the interface, and the same atoms of each slab alone, for up to three pairs of endings. The values are those of the pair with the highest work of separation less the cost of its two cuts, which is the potential's less what the bare slabs gain in DFT. Band edges are those of the unstrained bulk crystals in HSE06, plus any spin–orbit shift from r²SCAN in VASP, lined up by the atoms' potentials in each slab's middle, and followed to the interface along any field there.", "check_against_measurements": {"summary": "The barriers were compared with published measurements on 249 pairs, whatever face was measured and with a pair's two barriers related by its measured gap, and were 0.45 eV off for electrons and 0.53 for holes (root mean square), with the largest misses on wide gaps. Their differences between two substrates under one metal beat predicting none, though for electrons only narrowly without the gaps of over 5 eV, but those between two metals on one substrate didn't: they were 0.44 eV off against 0.38, though 70% of those measured at 0.2 eV or more had the right sign. The works were compared with those of 62 pairs, mostly from liquid drops on ceramics or glass and then raised by 28% (the median by which the solid metals' calculated surface energies exceed their liquids' measured surface tensions), and were 0.76 J/m² too high on average, most of all on nitrides, SiC and diamond, and their differences were worse than predicting none (1.04 against 0.54 J/m²). The dipole is unchecked. Where two metals' barriers were calculated to differ by 0.65 eV or more, the measured difference was typically a third of that, so a ranking of metals is the calculation's, and may not hold in real contacts. The 25 electron barriers that were calculated at 0.6 eV or less, with 1.5 eV or more for holes, were 0.5 eV too low on average. About a fifth of the library was added after this comparison: most of its magnets, ordered alloys and semimetals, every crystal of over 24 atoms, and those with Pr, Nd or a noble gas. Eleven electron barriers with those metals, seven of them Cr's, were then 0.77 eV off, or 0.43 without Cr on BN, which was 2.2 eV too low. Three more were stopped unfinished.", "properties": {"electron barrier": {"bar": "missed, with an error in a change of substrate of 0.63 eV, against a bar of 0.40 and 1.31 for predicting no change", "least_change_taken_as_resolved": "0.65 eV"}, "hole barrier": {"bar": "missed, with an error in a change of substrate of 0.80 eV, against a bar of 0.40 and 1.71 for predicting no change", "least_change_taken_as_resolved": "0.8 eV"}}, "failed": {"a barrier's change between two metals on one substrate": "an error of 0.44 eV, against a bar of 0.40 and 0.38 for predicting no change", "work of separation": "an error in a change of 1.04 J/m², against a bar of 0.45 and 0.54 for predicting no change"}}, "known_limit": "Against measurements of liquid metals on crystals with a gap, this method's works of separation did worse than predicting no change. They are those of ideal, clean faces, and can be many times the measured ones, above all on diamond, SiC and nitrides. Our DFT code often warns that a k-mesh, which is shifted off Γ, lacks the crystal's symmetry. For 107 bulk crystals with that warning, the HSE06 gaps were within 0.1 eV of VASP's. Its effect on the slabs is untested.", "warnings": ["Nothing tests how far the two crystals would react in time, or whether this interface could be grown. Other faces, endings or oxygen contents can give very different values."], "substrate": {"formula": "Ga2O3", "space_group": "R-3c", "lattice_lengths_A": [4.985, 4.985, 13.421], "face": "(0001)", "cells_in_the_ending": 1, "outer_planes_before_relaxing": "Ga, O₃ at 0.8 Å, Ga at 1.6 Å, Ga at 2.2 Å", "on_the_relaxed_bare_face": "each element's outermost atom lies at a depth of 0.0 Å for Ga and 0.1 Å for O", "hse06_gap_eV": 4.63, "r2scan_rvv10_gap_without_spin_orbit_coupling_eV": 3.53, "spin_orbit_coupling_included": true, "bare_ionisation_energy_eV": 7.95, "bare_electron_affinity_eV": 3.31}, "film": {"formula": "WSi2", "space_group": "I4/mmm", "lattice_lengths_A": [3.204, 3.204, 7.795], "face": "(110)", "cells_in_the_ending": 1, "outer_planes_before_relaxing": "WSi₂, WSi₂ at 2.3 Å", "on_the_relaxed_bare_face": "each element's outermost atom lies at a depth of 0.0 Å for Si and 0.2 Å for W", "note": "The lattice lengths are the unstrained crystal's, and the bare levels the strained film's.", "bare_work_function_eV": 4.36}, "fit": "4 cells of WSi₂(110) on 3 of Ga₂O₃(0001), with [1-1-1] along [10-10], in 64.6 Å² and 192 atoms; the film is strained by −4.1% and −4.7% in the plane and +1.0% along its normal", "values": {"electron_barrier_eV": 1.3, "hole_barrier_eV": 3.34, "work_of_separation_J_per_m2": 1.31, "shortest_distance_across_A": 1.76, "interface_dipole_eV": -0.25}, "standard_errors": {}, "definitions": {"electron_barrier_eV": "The substrate's conduction edge less the Fermi level.", "hole_barrier_eV": "The Fermi level less the substrate's valence edge.", "work_of_separation_J_per_m2": "The energy to part the interface into two relaxed slabs, with the film still strained.", "shortest_distance_across_A": "The shortest distance between an atom of the substrate and one of the film.", "interface_dipole_eV": "How far joining raises the film's levels against the substrate's, from where a common vacuum level puts them."}, "search": ["the learned potential PET-MAD, with D3's dispersion, relaxed 32 placings, and has a work of separation of 1.65 J/m² for this one", "Ga₂O₃ ends, before relaxing and in one cell of its face, in Ga, O₃ at 0.8 Å, Ga at 1.6 Å, Ga at 2.2 Å", "WSi₂ ends, before relaxing and in one cell of its face, in WSi₂, WSi₂ at 2.3 Å"], "other_endings": [], "bonding": "shortest distance across 1.76 Å (Si–O, the film's atom first); contacts within 1.17 times their covalent radii and 0.7 Å of both atoms' shortest: Si–O 1.5 per nm² at 1.76 Å, Si–Ga 3.1 per nm² at 2.46–2.59 Å, W–Ga 3.1 per nm² at 2.49–3.02 Å, W–O 1.5 per nm² at 2.50 Å", "structure": {"cell_A": [[0.0, 8.635, 0.0], [-7.478, -4.318, 0.0], [0.0, 0.0, 43.2]], "symbols": "Ga O O O Ga Ga O O O Ga Ga O O O Ga Ga O O O Ga Ga O O O Ga Ga O O O Ga Ga O O O Ga Ga O O O Ga Ga O O O Ga Ga O O O Ga Ga O O O Ga Ga O O O Ga Ga O O O Ga Ga O O O Ga Ga O O O Ga Ga O O O Ga Ga O O O Ga Ga O O O Ga Ga O O O Ga Ga O O O Ga Ga O O O Ga Ga O O O Ga Ga O O O Ga Ga O O O Ga W Si Si W Si Si W Si Si W Si Si W Si Si W Si Si W Si Si W Si Si W Si Si W Si Si W Si Si W Si Si W Si Si W Si Si W Si Si W Si Si W Si Si W Si Si W Si Si W Si Si W Si Si W Si Si W Si Si W Si Si", "substrate_atoms": 120, "positions_from_the_learned_potential_A": [[-4.99, 2.88, 6.54], [-3.22, 2.94, 6.67], [-5.92, 4.38, 6.67], [-0.83, 1.32, 6.67], [-2.49, 1.44, 7.56], [-2.49, 4.32, 7.91], [-1.73, 2.78, 8.91], [-4.03, 1.43, 8.91], [-1.72, 0.11, 8.91], [-4.99, 2.88, 9.77], [-2.49, 1.44, 10.33], [-5.74, 1.57, 11.16], [-3.47, 2.88, 11.16], [-5.74, 4.19, 11.16], [-2.49, 4.32, 11.99], [-4.99, 2.88, 12.57], [-4.23, 1.31, 13.4], [-4.01, 4.32, 13.4], [-1.74, 3.01, 13.4], [-2.49, 1.44, 14.22], [-2.49, 4.32, 14.81], [-3.25, 0.13, 15.63], [-0.98, 1.44, 15.63], [-3.25, 2.75, 15.63], [-4.99, 2.88, 16.46], [-2.49, 1.44, 17.05], [-4.25, 4.19, 17.9], [-6.49, 2.88, 17.89], [-4.23, 1.58, 17.88], [-2.52, 4.32, 18.68], [-4.99, 2.87, 19.29], [-3.21, 2.97, 20.12], [-5.95, 4.36, 20.14], [-0.75, 1.38, 20.19], [-2.55, 1.35, 20.96], [-2.48, 4.27, 21.51], [-1.85, 2.95, 22.77], [-4.04, 1.36, 22.24], [-1.7, 0.16, 22.18], [-4.96, 2.82, 22.81], [-0.0, 2.88, 6.54], [-5.71, -1.38, 6.67], [-0.94, 4.38, 6.67], [-3.32, 5.63, 6.67], [-4.99, 5.76, 7.56], [-4.99, 0.0, 7.91], [-4.22, -1.54, 8.91], [-6.53, -2.88, 8.91], [-4.21, 4.42, 8.91], [-0.0, 2.88, 9.77], [-4.99, -2.88, 10.33], [-0.76, 1.57, 11.16], [-5.97, -1.44, 11.16], [-0.76, 4.19, 11.16], [-4.99, -0.0, 11.99], [-0.0, 2.88, 12.57], [-6.72, -3.01, 13.4], [-6.5, -0.0, 13.4], [-4.23, -1.31, 13.4], [-4.99, 5.76, 14.22], [-4.99, -0.0, 14.81], [-5.74, 4.45, 15.63], [-3.47, 5.76, 15.63], [-5.74, -1.57, 15.63], [-0.0, 2.88, 16.46], [-4.99, 5.76, 17.05], [-6.72, -0.13, 17.91], [-1.51, 2.9, 17.92], [-6.73, -2.74, 17.88], [-4.97, -0.01, 18.65], [-0.0, 2.9, 19.29], [-5.8, -1.37, 20.18], [-0.9, 4.3, 20.34], [-3.18, 5.6, 20.11], [-4.9, 5.74, 21.02], [-5.04, -0.02, 21.43], [-4.28, -1.53, 22.19], [-6.61, -3.03, 22.76], [-4.2, 4.41, 22.27], [-0.01, 2.89, 22.91], [-2.49, 7.2, 6.54], [-0.73, 7.26, 6.67], [-3.43, 0.06, 6.67], [-5.82, 1.32, 6.67], [-0.0, 5.76, 7.56], [-0.0, 0.0, 7.91], [-6.71, 2.78, 8.91], [-1.54, 5.75, 8.91], [-6.7, 0.11, 8.91], [-2.49, -1.44, 9.77], [-0.0, 5.76, 10.33], [-3.25, 5.89, 11.16], [-0.98, 7.2, 11.16], [-3.25, -0.13, 11.16], [-0.0, 8.64, 11.99], [-2.49, 7.2, 12.57], [-1.74, 5.63, 13.4], [-1.51, -0.0, 13.4], [-6.72, 3.01, 13.4], [-0.0, 5.76, 14.22], [-0.0, 8.64, 14.81], [-0.76, 4.45, 15.63], [-5.97, 1.44, 15.63], [-0.76, 7.07, 15.63], [-2.49, 7.2, 16.46], [-0.0, 5.76, 17.05], [-1.72, -0.12, 17.88], [-4.0, -1.46, 17.87], [-1.72, 5.86, 17.89], [-7.47, -4.31, 18.69], [-2.46, 7.18, 19.26], [-0.75, 7.3, 20.11], [-3.49, -0.02, 20.02], [-5.78, 1.3, 20.11], [-7.45, 1.49, 21.09], [-7.45, -4.28, 21.5], [-6.74, 2.81, 22.29], [-1.6, 5.69, 22.59], [-6.59, 0.17, 22.62], [-2.62, -1.24, 22.89], [-0.75, -0.09, 36.45], [-2.01, 2.09, 36.66], [-6.97, 2.06, 36.66], [-6.36, 0.99, 34.21], [-0.12, 7.46, 34.29], [-1.38, 1.0, 34.29], [-0.76, -0.09, 31.98], [-2.0, 2.07, 31.98], [-6.99, 2.07, 31.98], [-6.36, 1.0, 29.7], [-0.13, 7.46, 29.7], [-1.38, 1.0, 29.71], [-0.74, -0.08, 27.47], [-2.0, 2.08, 27.36], [-7.0, 2.07, 27.34], [-2.62, -1.18, 25.36], [-0.16, 7.47, 25.08], [-1.4, 0.93, 25.09], [-0.75, 4.23, 36.45], [-2.01, 6.41, 36.66], [-6.97, -2.26, 36.66], [-6.36, -3.32, 34.21], [-0.12, 3.14, 34.29], [-1.38, 5.32, 34.29], [-0.76, 4.23, 31.98], [-2.0, 6.39, 31.98], [-6.99, -2.25, 31.98], [-6.36, -3.33, 29.71], [-0.13, 3.15, 29.71], [-1.38, 5.31, 29.73], [-0.75, 4.22, 27.5], [-1.98, 6.35, 27.45], [-6.98, -2.26, 27.44], [-2.58, 3.16, 25.08], [-0.15, 3.2, 25.37], [-1.42, 5.42, 24.33], [-4.49, -2.25, 36.45], [-5.75, -0.07, 36.66], [-3.24, 4.21, 36.66], [-2.62, 3.15, 34.21], [-3.86, 5.3, 34.29], [-5.12, -1.16, 34.29], [-4.5, -2.25, 31.98], [-5.74, -0.09, 31.98], [-3.25, 4.23, 31.98], [-2.63, 3.15, 29.7], [-3.87, 5.3, 29.7], [-5.12, -1.16, 29.7], [-4.5, -2.25, 27.47], [-5.74, -0.08, 27.36], [-3.24, 4.24, 27.34], [-6.4, -3.29, 25.09], [-3.86, 5.34, 25.05], [-5.05, -1.19, 25.09], [-4.49, 2.07, 36.45], [-5.75, 4.25, 36.66], [-3.24, -0.1, 36.66], [-2.62, -1.17, 34.21], [-3.86, 0.98, 34.29], [-5.12, 3.16, 34.29], [-4.5, 2.07, 31.98], [-5.74, 4.23, 31.98], [-3.25, -0.09, 31.98], [-2.62, -1.17, 29.71], [-3.87, 0.99, 29.71], [-5.12, 3.15, 29.69], [-4.5, 2.09, 27.42], [-5.74, 4.24, 27.4], [-3.26, -0.07, 27.46], [-6.37, 0.97, 25.09], [-3.85, 0.97, 25.05], [-5.12, 3.18, 25.2]], "relaxed_positions_A": [[-4.99, 2.88, 6.54], [-3.22, 2.94, 6.67], [-5.92, 4.38, 6.67], [-0.83, 1.32, 6.67], [-2.49, 1.44, 7.56], [-2.49, 4.32, 7.91], [-1.73, 2.78, 8.91], [-4.03, 1.43, 8.91], [-1.72, 0.11, 8.91], [-4.99, 2.88, 9.77], [-2.49, 1.44, 10.33], [-5.74, 1.57, 11.16], [-3.47, 2.88, 11.16], [-5.74, 4.19, 11.16], [-2.49, 4.32, 11.99], [-4.99, 2.88, 12.57], [-4.23, 1.31, 13.4], [-4.01, 4.32, 13.4], [-1.74, 3.01, 13.4], [-2.49, 1.44, 14.22], [-2.49, 4.32, 14.81], [-3.25, 0.13, 15.63], [-0.98, 1.44, 15.63], [-3.25, 2.75, 15.63], [-4.99, 2.88, 16.46], [-2.49, 1.44, 17.05], [-4.23, 4.19, 17.87], [-6.5, 2.88, 17.87], [-4.24, 1.58, 17.85], [-2.51, 4.32, 18.69], [-4.98, 2.88, 19.28], [-3.23, 2.96, 20.09], [-5.96, 4.34, 20.11], [-0.75, 1.36, 20.13], [-2.52, 1.41, 21.04], [-2.51, 4.28, 21.47], [-1.82, 2.83, 22.49], [-4.05, 1.33, 22.28], [-1.7, 0.12, 22.17], [-5.01, 2.79, 22.8], [-0.0, 2.88, 6.54], [-5.71, -1.38, 6.67], [-0.94, 4.38, 6.67], [-3.32, 5.63, 6.67], [-4.99, 5.76, 7.56], [-4.99, 0.0, 7.91], [-4.22, -1.54, 8.91], [-6.53, -2.88, 8.91], [-4.21, 4.42, 8.91], [-0.0, 2.88, 9.77], [-4.99, -2.88, 10.33], [-0.76, 1.57, 11.16], [-5.97, -1.44, 11.16], [-0.76, 4.19, 11.16], [-4.99, 0.0, 11.99], [0.0, 2.88, 12.57], [-6.72, -3.01, 13.4], [-6.5, 0.0, 13.4], [-4.23, -1.31, 13.4], [-4.99, 5.76, 14.22], [-4.99, 0.0, 14.81], [-5.74, 4.45, 15.63], [-3.47, 5.76, 15.63], [-5.74, -1.57, 15.63], [0.0, 2.88, 16.46], [-4.99, 5.76, 17.05], [-6.72, -0.13, 17.87], [-1.51, 2.89, 17.88], [-6.73, -2.75, 17.85], [-4.97, -0.0, 18.65], [-0.01, 2.88, 19.27], [-5.79, -1.38, 20.13], [-0.94, 4.32, 20.21], [-3.22, 5.61, 20.12], [-4.96, 5.71, 21.08], [-5.02, -0.03, 21.39], [-4.29, -1.54, 22.2], [-6.56, -3.05, 22.59], [-4.2, 4.36, 22.27], [-0.0, 2.83, 22.79], [-2.49, 7.2, 6.54], [-0.73, 7.26, 6.67], [-3.43, 0.06, 6.67], [-5.82, 1.32, 6.67], [-0.0, 5.76, 7.56], [-0.0, 0.0, 7.91], [-6.71, 2.78, 8.91], [-1.54, 5.75, 8.91], [-6.7, 0.11, 8.91], [-2.49, -1.44, 9.77], [-0.0, 5.76, 10.33], [-3.25, 5.89, 11.16], [-0.98, 7.2, 11.16], [-3.25, -0.13, 11.16], [0.0, 8.64, 11.99], [-2.49, 7.2, 12.57], [-1.74, 5.63, 13.4], [-1.51, 0.0, 13.4], [-6.72, 3.01, 13.4], [0.0, 5.76, 14.22], [0.0, 8.64, 14.81], [-0.76, 4.45, 15.63], [-5.97, 1.44, 15.63], [-0.76, 7.07, 15.63], [-2.49, 7.2, 16.46], [0.0, 5.76, 17.05], [-1.73, -0.13, 17.86], [-4.01, -1.45, 17.86], [-1.73, 5.87, 17.87], [-7.48, -4.31, 18.68], [-2.49, 7.19, 19.29], [-0.75, 7.26, 20.08], [-3.48, 0.01, 20.02], [-5.77, 1.3, 20.08], [-7.44, 1.44, 21.05], [-7.48, -4.34, 21.44], [-6.77, 2.77, 22.26], [-1.62, 5.68, 22.59], [-6.64, 0.11, 22.44], [-2.64, -1.24, 22.92], [-0.73, 0.04, 36.55], [-1.99, 2.22, 36.77], [-6.95, 2.18, 36.77], [-6.34, 1.12, 34.32], [-0.1, 7.59, 34.39], [-1.36, 1.13, 34.39], [-0.74, 0.04, 32.08], [-1.98, 2.2, 32.08], [-6.97, 2.2, 32.08], [-6.34, 1.12, 29.78], [-0.11, 7.59, 29.77], [-1.36, 1.13, 29.78], [-0.72, 0.05, 27.51], [-1.99, 2.2, 27.44], [-6.99, 2.18, 27.41], [-2.59, -1.09, 25.4], [-0.16, 7.58, 25.16], [-1.39, 1.06, 25.19], [-0.73, 4.36, 36.55], [-1.99, 6.53, 36.77], [-6.95, -2.14, 36.77], [-6.34, -3.2, 34.32], [-0.1, 3.27, 34.39], [-1.36, 5.44, 34.39], [-0.74, 4.36, 32.08], [-1.98, 6.52, 32.08], [-6.97, -2.12, 32.08], [-6.34, -3.2, 29.8], [-0.11, 3.27, 29.77], [-1.36, 5.44, 29.8], [-0.73, 4.34, 27.56], [-1.97, 6.48, 27.52], [-6.97, -2.12, 27.47], [-2.58, 3.28, 25.2], [-0.15, 3.37, 25.32], [-1.38, 5.48, 24.32], [-4.47, -2.12, 36.55], [-5.73, 0.06, 36.77], [-3.22, 4.34, 36.77], [-2.6, 3.28, 34.32], [-3.84, 5.43, 34.39], [-5.1, -1.03, 34.39], [-4.48, -2.12, 32.08], [-5.72, 0.04, 32.08], [-3.23, 4.36, 32.08], [-2.61, 3.28, 29.79], [-3.85, 5.43, 29.77], [-5.1, -1.03, 29.78], [-4.5, -2.13, 27.51], [-5.72, 0.05, 27.43], [-3.21, 4.37, 27.41], [-6.4, -3.13, 25.09], [-3.84, 5.45, 25.14], [-5.03, -1.05, 25.18], [-4.47, 2.2, 36.55], [-5.73, 4.38, 36.77], [-3.22, 0.02, 36.77], [-2.6, -1.04, 34.32], [-3.84, 1.11, 34.39], [-5.1, 3.29, 34.39], [-4.48, 2.2, 32.08], [-5.72, 4.36, 32.08], [-3.23, 0.04, 32.08], [-2.61, -1.04, 29.8], [-3.85, 1.12, 29.78], [-5.1, 3.28, 29.76], [-4.49, 2.21, 27.47], [-5.73, 4.37, 27.45], [-3.24, 0.05, 27.5], [-6.32, 1.13, 25.16], [-3.8, 1.07, 25.11], [-5.09, 3.31, 25.2]], "largest_force_eV_per_A": 0.061}, "run_times": ["structure search with the learned potential PET-MAD and D3 (192 atoms): 806 s on 16 vCPUs (AMD EPYC).", "r²SCAN+rVV10 potentials and edges of a bulk crystal in our DFT code (10 atoms): 5 s on 16 vCPUs (AMD EPYC).", "HSE06 band edges of a bulk crystal in our DFT code (10 atoms): 7 s on 16 vCPUs (AMD EPYC).", "r²SCAN+rVV10 relaxation of a slab in our DFT code, 3 runs (72 to 192 atoms): 65 to 865 s each on 16 vCPUs (Intel Xeon).", "r²SCAN+rVV10 single point of a slab in our DFT code, 3 runs (72 to 192 atoms): 40 to 519 s each on 16 vCPUs (AMD EPYC, Intel Xeon)."]}